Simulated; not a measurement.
{"material": "R-3m LiPb(10-11) on P4₂/mnm MgF₂(100)", "family": "metals on semiconductors and insulators", "design": {"substrate": "MgF2", "film": "LiPb", "fit": 1}, "method": "One abrupt interface between two stoichiometric slabs in vacuum, at 0 K, with the film strained to the substrate. Indices are on the axes of each space group's standard setting. Each crystal was relaxed beforehand in r²SCAN+rVV10 in VASP. The learned potential PET-MAD ranked its faces and endings, and with D3 chose the arrangement, and but for magnetic metals and some other magnets set the film's thinning and inner displacements and each slab's far face, which DFT holds as they are. r²SCAN+rVV10 in our DFT code (PAW, 480 eV, dipole correction) relaxed up to 6 Å on each side of the interface, and the same atoms of each slab alone, for up to three pairs of endings. The values are those of the pair with the highest work of separation less the cost of its two cuts, which is the potential's less what the bare slabs gain in DFT. Band edges are those of the unstrained bulk crystals in HSE06, plus any spin–orbit shift from r²SCAN in VASP, lined up by the atoms' potentials in each slab's middle, and followed to the interface along any field there.", "check_against_measurements": {"summary": "The barriers were compared with published measurements on 249 pairs, whatever face was measured and with a pair's two barriers related by its measured gap, and were 0.45 eV off for electrons and 0.53 for holes (root mean square), with the largest misses on wide gaps. Their differences between two substrates under one metal beat predicting none, though for electrons only narrowly without the gaps of over 5 eV, but those between two metals on one substrate didn't: they were 0.44 eV off against 0.38, though 70% of those measured at 0.2 eV or more had the right sign. The works were compared with those of 62 pairs, mostly from liquid drops on ceramics or glass and then raised by 28% (the median by which the solid metals' calculated surface energies exceed their liquids' measured surface tensions), and were 0.76 J/m² too high on average, most of all on nitrides, SiC and diamond, and their differences were worse than predicting none (1.04 against 0.54 J/m²). The dipole is unchecked. Where two metals' barriers were calculated to differ by 0.65 eV or more, the measured difference was typically a third of that, so a ranking of metals is the calculation's, and may not hold in real contacts. The 25 electron barriers that were calculated at 0.6 eV or less, with 1.5 eV or more for holes, were 0.5 eV too low on average. About a fifth of the library was added after this comparison: most of its magnets, ordered alloys and semimetals, every crystal of over 24 atoms, and those with Pr, Nd or a noble gas. Eleven electron barriers with those metals, seven of them Cr's, were then 0.77 eV off, or 0.43 without Cr on BN, which was 2.2 eV too low. Three more were stopped unfinished.", "properties": {"electron barrier": {"bar": "missed, with an error in a change of substrate of 0.63 eV, against a bar of 0.40 and 1.31 for predicting no change", "least_change_taken_as_resolved": "0.65 eV"}, "hole barrier": {"bar": "missed, with an error in a change of substrate of 0.80 eV, against a bar of 0.40 and 1.71 for predicting no change", "least_change_taken_as_resolved": "0.8 eV"}}, "failed": {"a barrier's change between two metals on one substrate": "an error of 0.44 eV, against a bar of 0.40 and 0.38 for predicting no change", "work of separation": "an error in a change of 1.04 J/m², against a bar of 0.45 and 0.54 for predicting no change"}}, "known_limit": "Against measurements of liquid metals on crystals with a gap, this method's works of separation did worse than predicting no change. They are those of ideal, clean faces, and can be many times the measured ones, above all on diamond, SiC and nitrides.", "warnings": ["Nothing tests how far the two crystals would react in time, or whether this interface could be grown. Other faces, endings or oxygen contents can give very different values."], "substrate": {"formula": "MgF2", "space_group": "P4_2/mnm", "lattice_lengths_A": [4.586, 4.586, 3.027], "face": "(100)", "cells_in_the_ending": 1, "outer_planes_before_relaxing": "F, Mg at 0.9 Å, F at 1.8 Å, F at 2.3 Å", "on_the_relaxed_bare_face": "each element's outermost atom lies at a depth of 0.0 Å for F and 1.0 Å for Mg", "hse06_gap_eV": 9.63, "r2scan_rvv10_gap_without_spin_orbit_coupling_eV": 8.14, "spin_orbit_coupling_included": false, "bare_ionisation_energy_eV": 11.62, "bare_electron_affinity_eV": 1.99}, "film": {"formula": "LiPb", "space_group": "R-3m", "lattice_lengths_A": [4.973, 4.973, 6.115], "face": "(10-11)", "cells_in_the_ending": 1, "outer_planes_before_relaxing": "Li, Pb at 1.8 Å", "on_the_relaxed_bare_face": "each element's outermost atom lies at a depth of 0.0 Å for Li and 1.6 Å for Pb", "note": "The lattice lengths are the unstrained crystal's, and the bare levels the strained film's.", "bare_work_function_eV": 2.6}, "fit": "6 cells of LiPb(10-11) on 5 of MgF₂(100), with [2-31-1] along [012], in 69.4 Å² and 168 atoms; the film is strained by −3.0% and −3.8% in the plane and +5.6% along its normal", "values": {"electron_barrier_eV": 1.15, "hole_barrier_eV": 8.49, "work_of_separation_J_per_m2": 0.47, "shortest_distance_across_A": 1.86, "interface_dipole_eV": -0.53}, "standard_errors": {}, "definitions": {"electron_barrier_eV": "The substrate's conduction edge less the Fermi level.", "hole_barrier_eV": "The Fermi level less the substrate's valence edge.", "work_of_separation_J_per_m2": "The energy to part the interface into two relaxed slabs, with the film still strained.", "shortest_distance_across_A": "The shortest distance between an atom of the substrate and one of the film.", "interface_dipole_eV": "How far joining raises the film's levels against the substrate's, from where a common vacuum level puts them."}, "search": ["the learned potential PET-MAD, with D3's dispersion, relaxed 32 placings of 2 pairs of endings, and has a work of separation of 0.76 J/m² for this one", "MgF₂ ends, before relaxing and in one cell of its face, in F, Mg at 0.9 Å, F at 1.8 Å, F at 2.3 Å", "LiPb ends, before relaxing and in one cell of its face, in Li, Pb at 1.8 Å"], "other_endings": ["in the same DFT with LiPb ending in Pb, Li at 1.8 Å, which ranks 0.25 J/m² behind: electron barrier 2.08 eV, hole barrier 7.55 eV, dipole −0.05 eV and work of separation 0.23 J/m², with a bare work function of 4.01 eV for LiPb and Pb–F nearest across (its joined cell's furthest atom, of Pb, moved 0.32 Å)"], "bonding": "shortest distance across 1.86 Å (Li–F, the film's atom first); contacts within 1.17 times their covalent radii and 0.7 Å of both atoms' shortest: Li–F 7.2 per nm² at 1.86–1.97 Å", "structure": {"cell_A": [[-6.053, 4.586, 0.0], [-3.027, -9.173, 0.0], [0.0, 0.0, 46.08]], "symbols": "F Mg F F Mg F F Mg F F Mg F F Mg F F Mg F F Mg F F Mg F F Mg F F Mg F F Mg F F Mg F F Mg F F Mg F F Mg F F Mg F F Mg F F Mg F F Mg F F Mg F F Mg F F Mg F F Mg F F Mg F F Mg F F Mg F F Mg F F Mg F F Mg F F Mg F F Mg F F Mg F F Mg F F Mg F F Mg F F Mg F F Mg F F Mg F F Mg F F Mg F Pb Li Pb Li Pb Li Pb Li Pb Li Pb Li Pb Li Pb Li Pb Li Pb Li Pb Li Pb Li Pb Li Pb Li Pb Li Pb Li Pb Li Pb Li Pb Li Pb Li Pb Li Pb Li Pb Li Pb Li", "substrate_atoms": 120, "positions_from_the_learned_potential_A": [[-6.05, -2.95, 6.7], [-4.54, -2.35, 7.69], [-6.05, -1.28, 8.53], [-4.54, -3.63, 9.15], [-6.05, -4.58, 10.02], [-4.54, -0.93, 10.91], [-6.05, -3.21, 11.43], [-4.54, -2.29, 12.33], [-6.05, -1.39, 13.24], [-4.54, -3.68, 13.72], [-6.05, -4.59, 14.63], [-4.54, -0.9, 15.53], [-6.05, -3.2, 16.02], [-4.54, -2.29, 16.92], [-6.05, -1.39, 17.83], [-4.54, -3.68, 18.31], [-6.05, -4.59, 19.21], [-4.54, -0.88, 20.15], [-6.07, -3.22, 20.63], [-4.53, -2.29, 21.43], [-6.05, -1.4, 22.41], [-4.53, -3.64, 22.84], [-6.02, -4.51, 23.77], [-4.66, -0.77, 24.89], [-6.05, 1.64, 6.7], [-4.54, 2.24, 7.69], [-6.05, 3.31, 8.53], [-4.54, 0.95, 9.15], [-6.05, 0.0, 10.02], [-7.57, -5.51, 10.91], [-6.05, 1.37, 11.43], [-4.54, 2.29, 12.33], [-6.05, 3.2, 13.24], [-4.54, 0.9, 13.72], [-6.05, 0.0, 14.63], [-7.57, -5.49, 15.53], [-6.05, 1.39, 16.02], [-4.54, 2.29, 16.92], [-6.05, 3.2, 17.83], [-4.54, 0.9, 18.31], [-6.05, 0.0, 19.21], [-7.56, -5.49, 20.19], [-6.04, 1.34, 20.71], [-4.53, 2.29, 21.55], [-6.02, 3.22, 22.49], [-4.52, 0.96, 23.09], [-6.08, -0.08, 23.76], [-7.44, -5.12, 24.94], [-3.03, -2.95, 6.7], [-1.51, -2.35, 7.69], [-3.03, -1.28, 8.53], [-1.51, -3.63, 9.15], [-3.03, -4.58, 10.02], [-1.51, -0.93, 10.91], [-3.03, -3.21, 11.43], [-1.51, -2.29, 12.33], [-3.03, -1.39, 13.24], [-1.51, -3.68, 13.72], [-3.03, -4.59, 14.63], [-1.51, -0.9, 15.53], [-3.03, -3.2, 16.02], [-1.51, -2.29, 16.92], [-3.03, -1.39, 17.83], [-1.51, -3.68, 18.31], [-3.03, -4.59, 19.21], [-1.51, -0.88, 20.17], [-2.99, -3.21, 20.65], [-1.5, -2.26, 21.52], [-3.05, -1.39, 22.47], [-1.5, -3.56, 23.05], [-3.02, -4.56, 23.73], [-1.48, -0.98, 24.8], [-3.03, 1.64, 6.7], [-4.54, -6.94, 7.69], [-6.05, -5.86, 8.53], [-1.51, 0.95, 9.15], [-3.03, 0.0, 10.02], [-4.54, -5.51, 10.91], [-3.03, 1.37, 11.43], [-4.54, -6.88, 12.33], [-6.05, -5.97, 13.24], [-1.51, 0.9, 13.72], [-3.03, 0.0, 14.63], [-4.54, -5.49, 15.53], [-3.03, 1.39, 16.02], [-4.54, -6.88, 16.92], [-6.05, -5.97, 17.83], [-1.51, 0.9, 18.31], [-3.03, 0.0, 19.21], [-4.54, -5.48, 20.2], [-3.03, 1.33, 20.71], [-4.55, -6.91, 21.54], [-6.03, -5.98, 22.54], [-1.53, 0.97, 23.16], [-3.04, -0.14, 23.92], [-4.47, -4.67, 25.03], [-3.03, -7.53, 6.7], [-7.57, -2.35, 7.69], [-3.03, -5.86, 8.53], [-7.57, -3.63, 9.15], [-3.03, -9.17, 10.02], [-7.57, -0.93, 10.91], [-3.03, -7.8, 11.43], [-7.57, -2.29, 12.33], [-3.03, -5.97, 13.24], [-7.57, -3.68, 13.72], [0.0, 0.0, 14.63], [-7.57, -0.9, 15.53], [-3.03, -7.78, 16.02], [-7.57, -2.29, 16.92], [-3.03, -5.97, 17.83], [-7.57, -3.68, 18.31], [0.0, 0.0, 19.21], [-7.57, -0.89, 20.17], [-3.05, -7.83, 20.69], [-7.58, -2.31, 21.48], [-3.05, -5.99, 22.47], [-7.58, -3.57, 23.02], [-6.03, 4.55, 23.91], [-7.64, -0.82, 24.77], [-4.73, -5.69, 39.38], [-3.97, -3.4, 37.53], [-4.73, -5.7, 35.84], [-3.96, -3.4, 34.03], [-4.72, -5.69, 32.17], [-3.94, -3.38, 30.29], [-4.7, -5.69, 28.6], [-4.13, -3.69, 26.66], [-6.24, -2.63, 39.38], [-5.48, -0.34, 37.53], [-6.24, -2.64, 35.84], [-5.48, -0.35, 34.03], [-6.23, -2.63, 32.17], [-5.52, -0.34, 30.23], [-6.22, -2.65, 28.35], [-5.12, -0.46, 26.69], [-3.22, -8.74, 39.38], [-2.46, -6.45, 37.53], [-3.21, -8.75, 35.84], [-2.45, -6.46, 34.03], [-3.2, -8.75, 32.17], [-2.36, -6.46, 30.25], [-3.17, -8.68, 28.31], [-2.12, -6.25, 26.41], [-3.22, -1.1, 39.38], [-2.46, 1.19, 37.53], [-3.21, -1.11, 35.84], [-2.45, 1.18, 34.03], [-3.2, -1.1, 32.17], [-2.43, 1.17, 30.27], [-3.16, -1.16, 28.5], [-2.48, 1.28, 27.05], [-4.73, 1.96, 39.38], [-7.0, -4.93, 37.53], [-4.73, 1.95, 35.84], [-6.99, -4.93, 34.03], [-4.72, 1.95, 32.17], [-7.07, -4.88, 30.26], [-4.85, 1.96, 28.39], [-7.04, -5.07, 26.74], [-1.7, -4.16, 39.38], [-0.94, -1.87, 37.53], [-1.7, -4.17, 35.84], [-0.94, -1.87, 34.03], [-1.69, -4.16, 32.17], [-0.92, -1.88, 30.28], [-1.69, -4.11, 28.31], [-1.19, -1.69, 26.51]], "relaxed_positions_A": [[-6.05, -2.95, 6.7], [-4.54, -2.35, 7.69], [-6.05, -1.28, 8.53], [-4.54, -3.63, 9.15], [-6.05, -4.58, 10.02], [-4.54, -0.93, 10.91], [-6.05, -3.21, 11.43], [-4.54, -2.29, 12.33], [-6.05, -1.39, 13.24], [-4.54, -3.68, 13.72], [-6.05, -4.59, 14.63], [-4.54, -0.9, 15.53], [-6.05, -3.2, 16.02], [-4.54, -2.29, 16.92], [-6.05, -1.39, 17.83], [-4.54, -3.68, 18.31], [-6.05, -4.59, 19.21], [-4.54, -0.91, 20.09], [-6.07, -3.2, 20.6], [-4.54, -2.27, 21.47], [-6.06, -1.37, 22.38], [-4.53, -3.66, 22.8], [-6.02, -4.52, 23.78], [-4.66, -0.87, 24.82], [-6.05, 1.64, 6.7], [-4.54, 2.24, 7.69], [-6.05, 3.31, 8.53], [-4.54, 0.95, 9.15], [-6.05, 0.0, 10.02], [-7.57, -5.51, 10.91], [-6.05, 1.37, 11.43], [-4.54, 2.29, 12.33], [-6.05, 3.2, 13.24], [-4.54, 0.9, 13.72], [-6.05, 0.0, 14.63], [-7.57, -5.49, 15.53], [-6.05, 1.39, 16.02], [-4.54, 2.29, 16.92], [-6.05, 3.2, 17.83], [-4.54, 0.9, 18.31], [-6.05, 0.0, 19.21], [-7.56, -5.51, 20.14], [-6.06, 1.37, 20.66], [-4.54, 2.28, 21.58], [-6.01, 3.25, 22.45], [-4.56, 0.93, 23.04], [-6.1, -0.08, 23.83], [-7.45, -5.23, 24.85], [-3.03, -2.95, 6.7], [-1.51, -2.35, 7.69], [-3.03, -1.28, 8.53], [-1.51, -3.63, 9.15], [-3.03, -4.58, 10.02], [-1.51, -0.93, 10.91], [-3.03, -3.21, 11.43], [-1.51, -2.29, 12.33], [-3.03, -1.39, 13.24], [-1.51, -3.68, 13.72], [-3.03, -4.59, 14.63], [-1.51, -0.9, 15.53], [-3.03, -3.2, 16.02], [-1.51, -2.29, 16.92], [-3.03, -1.39, 17.83], [-1.51, -3.68, 18.31], [-3.03, -4.59, 19.21], [-1.51, -0.9, 20.13], [-2.99, -3.18, 20.61], [-1.5, -2.24, 21.56], [-3.06, -1.36, 22.43], [-1.51, -3.6, 23.0], [-3.03, -4.58, 23.76], [-1.48, -1.1, 24.68], [-3.03, 1.64, 6.7], [-4.54, -6.94, 7.69], [-6.05, -5.86, 8.53], [-1.51, 0.95, 9.15], [-3.03, 0.0, 10.02], [-4.54, -5.51, 10.91], [-3.03, 1.37, 11.43], [-4.54, -6.88, 12.33], [-6.05, -5.97, 13.24], [-1.51, 0.9, 13.72], [-3.03, 0.0, 14.63], [-4.54, -5.49, 15.53], [-3.03, 1.39, 16.02], [-4.54, -6.88, 16.92], [-6.05, -5.97, 17.83], [-1.51, 0.9, 18.31], [-3.03, 0.0, 19.21], [-4.54, -5.51, 20.13], [-3.04, 1.36, 20.65], [-4.55, -6.93, 21.55], [-6.03, -5.96, 22.47], [-1.52, 0.91, 23.02], [-3.04, -0.1, 23.97], [-4.5, -4.63, 25.01], [-3.03, -7.53, 6.7], [-7.57, -2.35, 7.69], [-3.03, -5.86, 8.53], [-7.57, -3.63, 9.15], [-3.03, -9.17, 10.02], [-7.57, -0.93, 10.91], [-3.03, -7.8, 11.43], [-7.57, -2.29, 12.33], [-3.03, -5.97, 13.24], [-7.57, -3.68, 13.72], [0.0, 0.0, 14.63], [-7.57, -0.9, 15.53], [-3.03, -7.78, 16.02], [-7.57, -2.29, 16.92], [-3.03, -5.97, 17.83], [-7.57, -3.68, 18.31], [0.0, 0.0, 19.21], [-7.57, -0.91, 20.12], [-3.04, -7.81, 20.63], [-7.58, -2.29, 21.51], [-3.06, -5.96, 22.41], [-7.57, -3.59, 22.99], [-6.06, 4.56, 23.96], [-7.67, -0.94, 24.68], [-4.7, -5.75, 39.34], [-3.94, -3.46, 37.5], [-4.7, -5.76, 35.81], [-3.93, -3.46, 34.0], [-4.69, -5.75, 32.14], [-3.9, -3.46, 30.27], [-4.66, -5.73, 28.55], [-4.12, -3.67, 26.66], [-6.21, -2.69, 39.34], [-5.45, -0.4, 37.5], [-6.21, -2.7, 35.81], [-5.45, -0.41, 34.0], [-6.2, -2.69, 32.14], [-5.52, -0.37, 30.2], [-6.21, -2.72, 28.37], [-5.11, -0.54, 26.65], [-3.19, -8.81, 39.34], [-2.42, -6.52, 37.5], [-3.18, -8.82, 35.81], [-2.42, -6.52, 34.0], [-3.17, -8.81, 32.14], [-2.34, -6.51, 30.24], [-3.13, -8.77, 28.3], [-2.18, -6.38, 26.36], [-3.19, -1.16, 39.34], [-2.42, 1.13, 37.5], [-3.18, -1.17, 35.81], [-2.42, 1.12, 34.0], [-3.17, -1.16, 32.14], [-2.39, 1.12, 30.24], [-3.13, -1.21, 28.52], [-2.38, 1.24, 26.94], [-4.7, 1.9, 39.34], [-6.96, -4.99, 37.5], [-4.7, 1.89, 35.81], [-6.96, -4.99, 34.0], [-4.69, 1.89, 32.14], [-7.03, -4.95, 30.25], [-4.76, 1.89, 28.36], [-7.02, -5.16, 26.66], [-1.67, -4.22, 39.34], [-0.91, -1.93, 37.5], [-1.67, -4.23, 35.81], [-0.91, -1.94, 34.0], [-1.66, -4.22, 32.14], [-0.88, -1.98, 30.25], [-1.65, -4.18, 28.23], [-1.16, -1.75, 26.42]], "largest_force_eV_per_A": 0.03}, "run_times": ["structure search with the learned potential PET-MAD and D3 (168 atoms): 231 s on 16 vCPUs (AMD EPYC).", "r²SCAN+rVV10 potentials and edges of a bulk crystal in our DFT code (6 atoms): 3 s on 16 vCPUs (AMD EPYC).", "HSE06 band edges of a bulk crystal in our DFT code (6 atoms): 5 s on 16 vCPUs (Intel Xeon).", "r²SCAN+rVV10 relaxation of a slab in our DFT code, 5 runs (48 to 168 atoms): 22 to 485 s each on 16 vCPUs (Intel Xeon).", "r²SCAN+rVV10 single point of a slab in our DFT code, 5 runs (48 to 168 atoms): 47 to 548 s each on 16 vCPUs (Intel Xeon)."]}